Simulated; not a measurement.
{"series": "Adsorption of water and the alcohols, ROH, on Si(110), with one H on each top Si atom", "what_changes": "the group R", "about": "These values are gathered from the members' own records, and the series may have further members that aren't given here. A pair of members is compared in the methods that have both. The methods disagree on it if two put it in opposite orders, each by more than any stated margin, and it's otherwise too close to tell if one is within that margin. Signs are counted likewise. A percentage is null where the mean size is within the margin. Agreement between methods doesn't show that they're right.", "quantities": [{"quantity": "adsorption energy, in eV", "methods_and_checks": ["Plane-wave PAW DFT, with one adsorbate in a periodic slab's cell. A learned potential proposed the poses, r²SCAN+rVV10 relaxed the best, and the other functionals took its lowest structure, which they relaxed again on metals and left as it was elsewhere, so another form may be lower in them. Each value is for the lowest structure found in which the adsorbate stays whole, counted from the clean slab and the free adsorbate, and is negative for binding. A member that reacted in every start, or in effect in its lowest structure, is missing. Reactions weren't searched for and no barrier was calculated, so a member with no remark on a lower product may be only metastable too. Members can also differ in their cell, as each one's coverage shows, and unlike surfaces in their slab's thickness and in how fully they're ended."], "members": [{"member": "H2O", "note": "0.8 per nm²; no bond to the surface; its class is unchecked against measurements", "r²SCAN+rVV10": -0.14, "rev-vdW-DF2": -0.12, "RPBE-D3": -0.12, "HSE06-D3": -0.12, "ωB97M-V": -0.14}, {"member": "MeOH", "note": "0.8 per nm²; no bond to the surface; its class is unchecked against measurements", "r²SCAN+rVV10": -0.23, "rev-vdW-DF2": -0.2, "RPBE-D3": -0.2, "HSE06-D3": -0.21, "ωB97M-V": -0.25}, {"member": "EtOH", "note": "0.8 per nm²; no bond to the surface; its class is unchecked against measurements", "r²SCAN+rVV10": -0.26, "rev-vdW-DF2": -0.24, "RPBE-D3": -0.24, "HSE06-D3": -0.26, "ωB97M-V": -0.29}, {"member": "iPrOH", "note": "0.8 per nm²; no bond to the surface; its class is unchecked against measurements", "r²SCAN+rVV10": -0.3, "rev-vdW-DF2": -0.28, "RPBE-D3": -0.27, "HSE06-D3": -0.31, "ωB97M-V": -0.34}], "agreement": {"margin": 0.05, "all methods": {"on_each_member's_sign": {"agree": 4, "disagree": 0}, "on_each_pair's_order": {"agree": 4, "disagree": 0, "too_close_to_tell": 2}}, "rev-vdW-DF2 against r²SCAN+rVV10": {"on_each_member's_sign": {"agree": 4, "disagree": 0}, "on_each_pair's_order": {"agree": 4, "disagree": 0, "too_close_to_tell": 2}, "mean_difference": 0.0225, "mean_absolute_difference_as_percent_of_the_mean_size": 9.7, "mean_absolute_difference_in_changes_between_members_as_percent_of_their_mean_size": 5.9}, "RPBE-D3 against r²SCAN+rVV10": {"on_each_member's_sign": {"agree": 4, "disagree": 0}, "on_each_pair's_order": {"agree": 4, "disagree": 0, "too_close_to_tell": 2}, "mean_difference": 0.025, "mean_absolute_difference_as_percent_of_the_mean_size": 10.8, "mean_absolute_difference_in_changes_between_members_as_percent_of_their_mean_size": 7.8}, "HSE06-D3 against r²SCAN+rVV10": {"on_each_member's_sign": {"agree": 4, "disagree": 0}, "on_each_pair's_order": {"agree": 4, "disagree": 0, "too_close_to_tell": 2}, "mean_difference": 0.0075, "mean_absolute_difference_as_percent_of_the_mean_size": 5.4, "mean_absolute_difference_in_changes_between_members_as_percent_of_their_mean_size": 21.6}, "ωB97M-V against r²SCAN+rVV10": {"on_each_member's_sign": {"agree": 4, "disagree": 0}, "on_each_pair's_order": {"agree": 4, "disagree": 0, "too_close_to_tell": 2}, "mean_difference": -0.0225, "mean_absolute_difference_as_percent_of_the_mean_size": 9.7, "mean_absolute_difference_in_changes_between_members_as_percent_of_their_mean_size": 25.5}}}]}